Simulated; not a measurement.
{"capacitor": "A film of wurtzite Al₀.₆₇Sc₀.₃₃N (0001), 8 cation planes thick, at the polar bulk's lattice, between Al(111) electrodes, polarised upwards, with one N vacancy in the layer of cation plane 2", "model": "It's a periodic stack at 0 K, which starts as one domain with abrupt, coherent interfaces, though the search may move their outermost anions. One slab of the electrode joins the film's top to the next image's bottom, which shorts the capacitor. The cell's area is 55.3 Å², each plane has 6 of the film's cations, and the electrodes are strained onto it. The alloy is one ordered arrangement, with the same composition in every layer, and its rarer cations in zigzag chains of neighbours across the film, so its gap can differ from a random alloy's. Unless a change is named, the film starts stoichiometric, in whole bilayers. Polarisation is counted from the flat, layered form's, so it points to the metal-polar face.", "method": "Plane-wave PAW DFT in VASP 6.6.1 at 520 eV, with 3 irreducible k-points, Gaussian smearing of 0.15 eV and no spin. For each face the learned potential PET-MAD proposed structures, from a basin-hopping search of the registry and the outermost atoms' places, at one orientation of the electrode. Where it found several low ones, they were ranked by three DFT steps each, in a film of 6 cation planes whose middle was held as in the bulk. The whole stack's atoms and its third cell vector were then relaxed in r²SCAN+rVV10, with PET-MAD proposing the steps. Every other method is a single point on that structure. In that relaxed stack PET-MAD tried 6 anions to take. After three DFT steps its best starts had 0.00 eV, 0.12 eV and 0.00 eV (from the unrelaxed site) over the one that was relaxed in r²SCAN+rVV10, as a neutral cell. The defect repeats every 55 Å² (1.8×10¹⁴ cm⁻²), with its nearest image 5.6 Å away. A defect can trade electrons with the electrodes, and a charged one is then a sheet of charge, which can cost more than a dilute one would. The N goes to N₂ at 0 K, with no zero-point energy or correction of the molecule's binding. Where atoms took each other's sites, the defect is given where it ended. The emptied site is carried with the cation planes beside it. The bands' shifts are those of the electrostatic potential at the cations. A barrier is the distance from the Fermi level to the film's band edge, extrapolated to its outermost cations along the straight line of the electrostatic potential at its middle's atoms, whose slope is the field. In a polar (001) fluorite that line is fitted with a tail from each face, which falls to 31% a plane, so its field is the one that the middle would have without the faces' distortions. r²SCAN+rVV10's edges are those of a crystal that repeats the film's middle, on a Γ-centred mesh and without spin–orbit coupling. A layer's offset is null where it lacks a fifth or more of the bulk's anions.", "known_errors": "These energies have no measured values to be checked against. Faces of nearly the same energy can have very different barriers, and the search can miss a lower one. Between HfO₂, Hf₀.₅Zr₀.₅O₂ and ZrO₂ on one electrode, beyond the usual shift between those films, 30% of the barriers differed by over 0.25 eV (14% of their mean), and the worst by 2.5 eV, which can reverse the change on switching. So such a difference may come from the face that was found, and not from the film or electrode.", "numerical_checks": "The relaxation took 4 DFT points, and left a largest force of 0.026 eV/Å. A single point with spin ended with no moment over 0.05 µB.", "the_film's_bulk": {"lattice": "stress-free", "atoms_in_its_cell": 12, "that_cell's_r²SCAN+rVV10_edges_A": [5.636, 5.657, 4.96], "angles_deg": [90.0, 90.0, 119.9], "gaps_eV": {"r²SCAN+rVV10": 3.28, "PBEsol": 2.8, "LDA": 2.75, "RPBE": 2.94, "TASK": 3.93, "HSE06": 4.2}, "the_polar_phase's_r²SCAN+rVV10_polarisation_across_the_film_uC_per_cm2": 106.3, "its_PBEsol_optical_permittivity": 5.7}, "the_electrodes": {"crystal": "fcc Al", "face": "Al(111)", "r²SCAN+rVV10_bulk_a_b_c_A": [3.984, 3.984, 3.984], "principal_strains_to_fit_the_film_percent": [0.5, 0.0], "atomic_planes": 5, "atoms_in_its_first_plane": {"Al": 8}}, "energy_to_make_it_eV": {"r²SCAN+rVV10": 4.53, "PBEsol": 3.97, "LDA": 4.49, "RPBE": 3.28, "the_methods_agree_in_sign": "yes", "PBEsol_on_a_finer_k-mesh": 4.07}, "without_the_defect": {"outcome": "It stays polar, with 101% of the bulk's polarisation across its middle.", "r²SCAN+rVV10_barriers_at_the_bottom_and_top_eV": {"for_electrons": [0.99, 1.13], "for_holes": [2.35, 2.22]}, "r²SCAN+rVV10_upward_field_MV_per_cm": 0.8}, "r²SCAN+rVV10_surroundings": {"the_emptied_site": {"height_above_the_bottom_cation_plane_A": 2.1, "its_nearest_atoms_before_A": "Al 1.91; Al 1.91; Sc 2.11; Sc 2.24; Sc 2.94", "and_after_A": "Al 1.92; Al 1.92; Sc 2.08; Sc 2.61; Sc 2.98"}, "electrons_that_the_electrode's_own_atoms_gain_at_the_bottom_and_top_by_Bader": [0.34, 0.04], "cation_planes_from_the_bottom": {"height_A": [0.0, 2.57, 5.07, 7.57, 10.05, 12.54, 15.01, 17.53], "cations'_offset_above_their_layer's_anions_A": [0.39, 0.48, 0.53, 0.52, 0.52, 0.51, 0.51, 0.56], "that_offset_in_the_bulk_A": [0.5, 0.5, 0.5, 0.5, 0.5, 0.5, 0.5, 0.5], "states_at_the_Fermi_level_per_eV_and_cation": [0.055, 0.0077, 0.0013, 0.00023, 0.00017, 0.00075, 0.0078, 0.053], "cations'_mean_Bader_charge_e": [2.19, 1.98, 2.22, 2.22, 2.23, 2.23, 2.23, 2.05], "that_offset_without_the_defect_A": [0.49, 0.51, 0.51, 0.51, 0.51, 0.5, 0.5, 0.54], "the_defect's_shift_of_the_bands_against_the_Fermi_level_eV": [-0.1, -0.54, -0.26, -0.22, -0.17, -0.1, -0.05, 0.0]}}, "r²SCAN+rVV10_structure": {"formula": "Sc16N47Al72", "cell_A": [[5.636, 0.0, 0.0], [0.0, 9.81, 0.0], [-2.652, 2.557, 32.44]], "only_these_atoms_are_printed": "those within 4.5 Å of the defect", "the_emptied_site_x_y_z_A": [5.45, 0.02, 2.1], "atoms_x_y_z_A": "Sc 5.56 0.02 -0.51; N 4.53 7.98 -0.51; N 4.53 1.87 -0.49; N 1.71 3.06 -0.47; N 1.73 6.78 -0.47; N 2.04 0.01 -0.24; Al 2.80 1.69 0.16; Al 2.81 8.15 0.16; Al 5.63 6.64 0.18; Al 5.62 3.21 0.19; N 2.87 1.77 2.04; N 2.88 8.07 2.04; N 0.06 6.77 2.05; N 0.06 3.07 2.06; Sc 1.86 0.01 2.46; Al 1.84 3.25 2.61; Al 1.85 6.59 2.61; Al 4.63 1.66 2.65; Al 4.64 8.18 2.65; N 1.77 3.15 4.49; N 1.77 6.69 4.49; N 4.57 1.78 4.52; N 4.58 8.06 4.52; N 1.96 0.01 4.62; Sc 5.54 0.02 5.08; Al 5.62 3.25 5.08; Al 5.62 6.59 5.08; Al 2.78 1.68 5.09; Al 2.78 8.16 5.09"}, "notes_on_the_results": {"doubts": ["In this stack, the bottom electrode's plane 1, counted from the film, rearranged, with atoms 0.5 Å (rms) from its crystal's sites.", "In the capacitor that it's compared with, the bottom electrode's plane 1, counted from the film, rearranged, with atoms 0.4 Å (rms) from its crystal's sites."]}, "run_times": ["r²SCAN+rVV10 relaxation of the film's bulk crystal in VASP (12 atoms): 1,844 s on 32 vCPUs (AMD EPYC).", "r²SCAN+rVV10, PBEsol, LDA, RPBE, TASK band edges of the film's bulk crystal in VASP (12 atoms): 82 s on 32 vCPUs (Intel Xeon).", "HSE06 band edges of the film's bulk crystal in VASP (12 atoms): 927 s on 32 vCPUs (AMD EPYC).", "r²SCAN+rVV10 Berry phases and PBEsol optical permittivity of the film's bulk crystal in VASP (12 atoms): 672 s on 32 vCPUs (AMD EPYC).", "r²SCAN+rVV10 relaxation of an electrode's bulk crystal in VASP (4 atoms): 194 s on 16 vCPUs (AMD EPYC).", "r²SCAN+rVV10 relaxation and single points of a molecule in VASP (2 atoms): 178 s on 16 vCPUs (AMD EPYC).", "search for an interface's structure with the learned potential PET-MAD, 2 runs (88 atoms): 438 to 482 s each on 32 vCPUs (Intel Xeon).", "first relaxation of a capacitor with the learned potential PET-MAD, 6 runs (112 to 136 atoms): 15 to 31 s each on 8 vCPUs (AMD EPYC, Intel Xeon).", "r²SCAN+rVV10 relaxation of a capacitor in VASP, with steps from PET-MAD, 9 runs (112 to 136 atoms): 1,036 to 2,783 s each on 32 vCPUs (AMD EPYC, Intel Xeon).", "search for a defect's site with the learned potential PET-MAD (136 atoms): 67 s on 32 vCPUs (AMD EPYC).", "r²SCAN+rVV10 single point of a capacitor in VASP, with Bader charges by critic2, 2 runs (135 to 136 atoms): 701 to 759 s each on 32 vCPUs (AMD EPYC).", "PBEsol, LDA, RPBE single points of a capacitor in VASP, 2 runs (135 to 136 atoms): 624 to 631 s each on 32 vCPUs (AMD EPYC).", "PBEsol single point of a capacitor in VASP, 2 runs (135 to 136 atoms): 477 to 657 s each on 32 vCPUs (AMD EPYC, Intel Xeon).", "r²SCAN+rVV10 single point of a capacitor with spin in VASP, 2 runs (135 to 136 atoms): 1,555 to 1,771 s each on 32 vCPUs (AMD EPYC, Intel Xeon).", "TASK single point of a capacitor in VASP (136 atoms): 753 s on 32 vCPUs (AMD EPYC).", "r²SCAN+rVV10 band edges and Berry phase of a crystal that repeats the film's middle in VASP (12 atoms): 106 s on 32 vCPUs (AMD EPYC)."]}